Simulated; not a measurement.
{"formula": "La8In3Ga", "space_group": "Cmc2_1", "property": "plasma frequency and Fermi velocity", "method": {"name": "r²SCAN", "program": "The DFT code and BoltzTraP2 26.3.1", "known_error": "In our tests on 28 metals, its plasma frequencies missed the measured ones by 13% in the median and were mostly too high, most of all in the magnets Fe and FeSn, at 1.7 and 2.6 times the measured."}, "notes": ["BoltzTraP2 interpolated the bands from 868 irreducible k-points. The sums over the Fermi surface are at 300 K, without spin–orbit coupling. The plasma frequency is Drude's, unscreened. All electrons are taken to have one mean free path λ, which isn't calculated. Correlations that make electrons heavier are left out."], "structure": {"cell": {"a": 11.062, "b": 19.822, "c": 7.054}, "sites": [["La", "4a", 0, 0.0168, 0], ["La", "4a", 0, 0.1709, 0.2561], ["La", "4a", 0, 0.3348, 0.8101], ["La", "4a", 0, 0.4717, 0.4949], ["La", "8b", 0.2286, 0.2743, 0.4928], ["La", "8b", 0.2461, 0.413, 0.2207], ["In", "4a", 0, 0.1713, 0.753], ["In", "8b", 0.2468, 0.0778, 0.2381], ["Ga", "4a", 0, 0.3299, 0.2779]], "relaxed_in": "r²SCAN", "starting_structure": "a guess, made by putting other elements into another crystal's structure, and relaxing or resizing it with learned potentials"}, "values": {"plasma_frequency_eV": 1.47, "rms_fermi_velocity_1e5_m_per_s": 1.64, "resistivity_times_mean_free_path_1e-16_ohm_m2": 40.5, "lowest_plasma_frequency_eV": 1.4, "highest_plasma_frequency_eV": 1.52, "resistivity_times_mean_free_path_along_best_axis_1e-16_ohm_m2": 37.3, "resistivity_times_mean_free_path_along_worst_axis_1e-16_ohm_m2": 45.7}, "ground_state": {"method": "r²SCAN", "program": "dft", "energy_above_hull_meV_per_atom": 7, "magnetic_order": "none"}, "notes_on_the_results": {"notes": ["The plasma frequency is 1.52 eV along b, 1.50 along c and 1.40 along a, with a root mean square of 1.47. On their own k-mesh, these sums have 0.99 states per eV and atom at the Fermi level.", "The resistivity times λ is 37.3 × 10⁻¹⁶ Ω m² along c, 39.3 along b and 45.7 along a, with a harmonic mean of 40.5."]}, "run_times": {"this_property": ["r²SCAN single point with band energies, 9 runs (24 atoms, 60 k-points): from 33 s (bands at 27 k-points) to 6.6 min (bands at 868 k-points) on 16 vCPUs, summing to 32 min.", "BoltzTraP2, band interpolation and Boltzmann transport, 5 runs (24 atoms): from 3 s (16 bands, 27 irreducible k-points) to 9 s (18 bands, 868 irreducible k-points) on 4 vCPUs (AMD EPYC), summing to 23 s.", "Together these used 8.5 vCPU-hours."]}}